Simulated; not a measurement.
{"property": "nucleation of a metal on a surface: a small cluster, flat against heaped", "metal": "Mo", "atoms": 3, "substrate": "TiN(111), with a full layer of NH in the places of the next N", "series": ["Mo clusters on TiN(111), with a full layer of NH in the places of the next N, by the number of atoms", "Clusters of 3 atoms on TiN(111), with a full layer of NH in the places of the next N, by the metal", "Clusters of 3 Mo atoms, by the substrate"], "slab": "The slab was cut from the bulk crystal, with 7 atomic layers, of which 4 are Ti. The lowest 3 are held at the bulk's places. A held layer of O covers its back. Its cell has 120 atoms. The full, ordered layer is an idealised ending.", "method": "Plane-wave PAW DFT, with a dipole correction, a 3×3 k-mesh and 0.15 eV of Gaussian smearing, from which the energies are extrapolated to none. r²SCAN+rVV10 (cutoff 570 eV) chose the structures. RPBE (510 eV) and PBEsol (510 eV) relaxed those again wherever they give a value, with no wider search. All are on r²SCAN+rVV10's lattice. In the DFT code each final energy had a search for lower electronic states with collinear spins, which doesn't try every magnetic order. There is no spin–orbit, zero-point or thermal term, and no vibrations were calculated. The free atom is in each method's lowest state, which needn't be the real atom's.", "search": "The learned potentials PET-MAD-S v1.6.0 and PET-OMat-S v1.0.0 (with D3) and a third one relaxed 454 random, grown and altered starts, some of them as deep as the lone adatom, and any that split or came within 4.3 Å of its periodic image was dropped. r²SCAN+rVV10 at 450 eV on a 2×2 k-mesh shifted off Γ began to relax 36 of their low structures, and went on with 13, of which 5 had the full settings. A potential also chose some of the relaxations' steps, but every structure here ends on DFT's own forces (at most 0.06 eV/Å, or 0.08 in the other relaxed methods).", "definitions": "A cluster is heaped if an atom sits on top of others, or stands over 1.2 Å above one and clearly further from the slab, so an upright one counts. Any other is called flat, and can be tilted, puckered or even three-dimensional. Either may be a saddle. One under which a bond of the slab has parted counts apart, as reacted. Reactions, alloying and defects weren't searched for. But for their difference, the energies are of the lower of flat and heaped, and a positive binding is a gain.", "known_errors": "This method missed our own marks against measurements. In r²SCAN+rVV10, dimers' binding on metals had a median error of 47% (0.09 eV; always guessing the measured median gives 34%), too strong in 6 of 14, with the right sign in 10 of 11 changes over 0.1 eV. Lone atoms' binding, nearly all on metals, had a median error of 26% (0.53 eV; always guessing the measured median gives 15%), too strong in 21 of 26, with the right sign in 48 of 62 changes over 0.1 eV. Whether the flat cluster of six is the lower gave the observed wetting in 50 of 59 pairs, and wrongly said 'wets' in 9 and 'does not wet' in 0, while guessing that metals alone are wetted gets 50. No nitride, silica or passivated face was among these. A search of twice the effort from another seed, on 25 random pairs of this sort, ended over 0.1 eV lower for 8 of 129 structures and as much higher for 1 (by at most 1.2 eV, or 11% of that one's binding against free atoms). It found 6 forms that the first hadn't, and missed 3. With a denser mesh (and a metal one layer thicker) or a wider sheet, the binding per atom of 12 clusters of four against free atoms moved by at most 0.09 eV (2%). Heaped less flat moved by at most 0.11 eV (10% of its mean size), but for one case whose new search missed the lowest heap, by 2.0 eV.", "doubts": ["Some of these results are doubtful; see the notes after them."], "energies_eV": {"heaped less flat, for the whole cluster (positive if flat is lower)": {"r²SCAN+rVV10": -0.33, "RPBE": -0.67, "PBEsol": -0.09}, "binding per atom, against lone adatoms": {"r²SCAN+rVV10": 0.55, "RPBE": 0.57, "PBEsol": 0.34}, "binding of the last atom, against a lone adatom": {"r²SCAN+rVV10": 1.31, "RPBE": 1.38, "PBEsol": 0.8}, "energy per atom over the bulk metal": {"r²SCAN+rVV10": 2.86, "RPBE": 2.62, "PBEsol": 2.61}, "binding per atom, against free atoms": {"r²SCAN+rVV10": 3.13, "RPBE": 3.04, "PBEsol": 4.51}}, "agreement_on_the_sign": {"heaped less flat, for the whole cluster (positive if flat is lower)": "all 3 methods agree", "binding per atom, against lone adatoms": "all 3 methods agree"}, "reacted_over_the_lowest_intact_in_r²SCAN+rVV10_eV": -3.78, "structures_in_r²SCAN+rVV10": {"surface_cell_ang": [[10.35, 0.0], [-5.17, 8.96]], "flat": {"shape": "planar", "raised_atoms": 0, "distances_between_neighbours_ang": [2.62, 2.62, 2.62], "each_atom's_nearest_in_the_slab_ang": ["N 2.02, N 2.02, N 2.19", "N 2.02, N 2.02, N 2.19", "N 2.02, N 2.02, N 2.19"], "heights_over_the_clean_slab's_highest_atom_but_H_ang": [1.14, 1.14, 1.14], "largest_move_of_a_slab_atom_but_H_ang": 0.57, "bader_charge_e": 2.08, "atoms'_Hirshfeld_moments_muB": [0.5, 0.5, 0.5], "moment_of_the_cell_muB": 1.8, "work_function_eV": 3.29, "binding_within_the_cluster_lifted_off_and_frozen_eV": 2.95, "binding_of_that_frozen_cluster_to_the_slab_eV": 6.1, "distance_to_its_periodic_image_ang": 8.2, "atoms_from_its_middle_ang": ["Mo 0.76 -1.31 0.00", "Mo -1.51 0.00 0.00", "Mo 0.76 1.31 0.00"], "nearest_slab_atoms_ang": ["N -1.06 1.83 -0.73", "N -1.06 -1.83 -0.73", "N 2.11 0.00 -0.73", "N -3.45 0.00 -1.02", "N 1.73 -2.99 -1.02", "N 1.73 2.99 -1.02", "H 2.85 0.00 0.02", "H -1.42 2.46 0.02", "H -1.42 -2.47 0.03", "H 2.02 3.49 -0.17", "H -4.04 0.00 -0.18", "H 2.02 -3.49 -0.18", "Ti 0.00 0.00 -2.35", "Ti -2.59 -1.52 -2.19", "Ti -0.02 -3.00 -2.19", "Ti -2.59 1.52 -2.19", "Ti 2.61 -1.49 -2.19", "Ti 2.61 1.49 -2.19", "Ti -0.02 3.00 -2.19"]}, "heaped": {"shape": "planar", "raised_atoms": 1, "distances_between_neighbours_ang": [2.31, 2.31, 2.63], "each_atom's_nearest_in_the_slab_ang": ["N 3.09, H 3.19, H 3.36, H 3.36, N 3.54, N 3.54", "N 2.00, N 2.05, N 2.13", "N 2.00, N 2.05, N 2.14"], "heights_over_the_clean_slab's_highest_atom_but_H_ang": [3.0, 1.13, 1.13], "largest_move_of_a_slab_atom_but_H_ang": 0.66, "bader_charge_e": 1.55, "atoms'_Hirshfeld_moments_muB": [1.1, -0.2, -0.2], "moment_of_the_cell_muB": 0.9, "work_function_eV": 3.27, "binding_within_the_cluster_lifted_off_and_frozen_eV": 3.92, "binding_of_that_frozen_cluster_to_the_slab_eV": 5.46, "distance_to_its_periodic_image_ang": 8.2, "atoms_from_its_middle_ang": ["Mo -0.21 0.00 1.25", "Mo 0.11 1.31 -0.62", "Mo 0.11 -1.31 -0.62"], "nearest_slab_atoms_ang": ["N -1.61 1.54 -1.62", "N -1.61 -1.54 -1.62", "N 1.53 0.00 -1.31", "N 1.04 2.98 -1.58", "N 1.04 -2.98 -1.58", "H -2.29 -1.60 -0.85", "H -2.29 1.60 -0.85", "H 1.31 -3.58 -0.80", "H 1.31 3.58 -0.80", "H 2.34 0.00 -0.68", "Ti -0.74 0.00 -2.83", "Ti 1.95 1.49 -2.83", "Ti 1.95 -1.49 -2.83", "Ti -0.71 3.04 -2.85", "Ti -0.71 -3.04 -2.85"]}, "reacted": {"shape": "planar", "distances_between_neighbours_ang": [2.61, 2.61, 2.61], "each_atom's_nearest_in_the_slab_ang": ["H 1.92, H 1.92, N 2.02, N 2.02, N 2.15", "H 1.92, H 1.92, N 2.02, N 2.02, N 2.15", "H 1.92, H 1.92, N 2.02, N 2.02, N 2.15"], "heights_over_the_clean_slab's_highest_atom_but_H_ang": [1.17, 1.17, 1.17], "slab_bonds_parted": {"H–N": 3}, "largest_move_of_a_slab_atom_but_H_ang": 0.2, "bader_charge_e": 3.76, "atoms'_Hirshfeld_moments_muB": [0.5, 0.5, 0.5], "moment_of_the_cell_muB": 1.6, "work_function_eV": 3.62, "distance_to_its_periodic_image_ang": 8.2, "atoms_from_its_middle_ang": ["Mo 0.75 1.30 0.00", "Mo 0.75 -1.30 0.00", "Mo -1.51 0.00 0.00"], "nearest_slab_atoms_ang": ["H -0.63 -1.08 1.32", "H -0.63 1.08 1.31", "H 1.25 0.00 1.32", "N 1.89 0.00 -1.05", "N -0.94 1.63 -1.05", "N -0.94 -1.64 -1.05", "N 1.69 2.93 -1.04", "N -3.39 0.00 -1.04", "N 1.69 -2.93 -1.04", "H 1.99 3.45 -0.21", "H -3.98 0.00 -0.21", "H 1.99 -3.45 -0.21", "Ti 0.00 0.00 -2.19", "Ti 2.63 -1.45 -2.22", "Ti -0.06 -3.00 -2.22", "Ti -2.57 -1.55 -2.22", "Ti -0.06 3.00 -2.22", "Ti 2.63 1.45 -2.23", "Ti -2.57 1.55 -2.22"]}}, "lone_adatom": {"binding_against_the_free_atom_eV": {"r²SCAN+rVV10": 2.57, "RPBE": 2.47, "PBEsol": 4.16}, "in_r²SCAN+rVV10": {"each_atom's_nearest_in_the_slab_ang": ["N 1.97, N 1.97, N 1.97"], "heights_over_the_clean_slab's_highest_atom_but_H_ang": [0.9], "largest_move_of_a_slab_atom_but_H_ang": 0.22, "bader_charge_e": 0.92, "atoms'_Hirshfeld_moments_muB": [0.0], "moment_of_the_cell_muB": 0.0, "work_function_eV": 2.52}}, "free_atom's_unpaired_electrons": {"r²SCAN+rVV10": 6.0, "RPBE": 6.0, "PBEsol": 6.0}, "bulk_metal_cohesive_energy_eV": {"r²SCAN+rVV10": 5.99, "RPBE": 5.65, "PBEsol": 7.12}, "clean_slab_in_r²SCAN+rVV10": {"work_function_eV": 2.51}, "other_runs": "Those of the lone adatom, the clean slab and the other references are in this pair's record of two atoms, and each smaller cluster's in its own.", "notes_on_the_results": {"doubts": ["With 1, 2 and 3 Mo a reacted structure lies lower in r²SCAN+rVV10, so the intact ones that the energies use are only metastable."]}, "run_times": ["relaxations with a learned potential, and not DFT, 4 runs (123 atoms): 1 to 20 s each on one shared H100.", "search for a cluster's structures on the learned potential PET-MAD-S v1.6.0 (123 atoms): 658 s on 8 vCPUs (Intel Xeon).", "search for a cluster's structures on the learned potential PET-OMat-S v1.0.0 (123 atoms): 998 s on 8 vCPUs (AMD EPYC).", "r²SCAN+rVV10 points of a first look at a cluster, in the DFT code, 8 runs (123 atoms): 137 to 576 s each on 16 vCPUs (AMD EPYC, Intel Xeon).", "r²SCAN+rVV10 points of a first look at a cluster (first steps chosen on PET-MAD-S v1.6.0, corrected to them), in the DFT code, 11 runs (123 atoms): 194 to 758 s each on 16 vCPUs (AMD EPYC, Intel Xeon).", "r²SCAN+rVV10 points of a first look at a cluster (first steps chosen on PET-OMat-S v1.0.0, corrected to them), in the DFT code, 7 runs (123 atoms): 189 to 704 s each on 16 vCPUs (AMD EPYC, Intel Xeon).", "r²SCAN+rVV10 points that relax a cluster (first steps chosen on PET-MAD-S v1.6.0, corrected to them), in the DFT code, 5 runs (123 atoms): 125 to 601 s each on 16 vCPUs (AMD EPYC).", "r²SCAN+rVV10 points that relax a cluster (first steps chosen on PET-OMat-S v1.0.0, corrected to them), in the DFT code, 2 runs (123 atoms): 685 to 884 s each on 16 vCPUs (AMD EPYC).", "r²SCAN+rVV10 points that relax a cluster (first steps chosen on PET-MAD-S v1.6.0, corrected to them), in the DFT code (123 atoms): 175 s on 8 vCPUs (AMD EPYC).", "r²SCAN+rVV10 points that relax a cluster, with the search for lower states, in the DFT code (123 atoms): 1,876 s on 32 vCPUs (AMD EPYC).", "r²SCAN+rVV10 points that relax a cluster, with the search for lower states (first steps chosen on PET-MAD-S v1.6.0, corrected to them), in the DFT code, 3 runs (123 atoms): 417 to 957 s each on 32 vCPUs (AMD EPYC).", "search for a cluster's structures at the lone adatom's depth, on the learned potential PET-MAD-S v1.6.0, 3 runs (123 atoms): 106 to 201 s each on 16 vCPUs (AMD EPYC, Intel Xeon).", "search for a cluster's structures at the lone adatom's depth, on the learned potential PET-OMat-S v1.0.0, 3 runs (123 atoms): 78 to 133 s each on 16 vCPUs (AMD EPYC, Intel Xeon).", "r²SCAN+rVV10 points of a first look at a cluster (first steps chosen on PET-MAD-S v1.6.0, corrected to them), in the DFT code, 5 runs (123 atoms): 23 to 37 s each on one H100.", "r²SCAN+rVV10 points of a first look at a cluster (first steps chosen on PET-OMat-S v1.0.0, corrected to them), in the DFT code, 2 runs (123 atoms): 24 to 33 s each on one H100.", "r²SCAN+rVV10 points that relax a cluster (first steps chosen on PET-MAD-S v1.6.0, corrected to them), in the DFT code, 4 runs (123 atoms): 17 to 50 s each on one H100.", "r²SCAN+rVV10 points that relax a cluster, with the search for lower states (first steps chosen on PET-MAD-S v1.6.0, corrected to them), in the DFT code (123 atoms): 73 s on one H100.", "RPBE points that relax a cluster, with the search for lower states (first steps chosen on PET-MAD-S v1.6.0, corrected to them), in the DFT code, 2 runs (123 atoms): 293 to 638 s each on 32 vCPUs (AMD EPYC, Intel Xeon).", "PBEsol points that relax a cluster, with the search for lower states (first steps chosen on PET-MAD-S v1.6.0, corrected to them), in the DFT code, 2 runs (123 atoms): 264 to 1,174 s each on 32 vCPUs (AMD EPYC, Intel Xeon).", "r²SCAN+rVV10 single points of a cluster lifted off its slab, with the search for lower states, in the DFT code, 2 runs (3 atoms): 127 to 465 s each on 8 vCPUs (AMD EPYC, Intel Xeon)."]}